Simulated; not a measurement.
{"property": "how strain changes a point defect's energies", "host": "In0.5Ga0.5As ordered in (001) planes", "formula": "InGaAs2", "defect": "Si on a site of Ga paired with a vacancy of In", "symbol": "Si_Ga–v_In", "method": "Plane-wave PAW DFT, in a supercell of 256 sites with one k-point away from Γ, Gaussian smearing of 0.01 eV and no symmetry, at 0 K and without vibrations, dispersion or spin–orbit coupling. Each charge starts from its own lowest site, structure and spin, which a search of many sites, rebonded shapes and random moves had found in r²SCAN and HSE06, without strain and with an older build. Other low shapes or spins were tried again here, and any that came lower was taken. HSE06 relaxed the atoms to 0.005 eV/Å without strain, and to 0.01 at each strain of the series. DD-r²SCAN and r²SCAN each moved the atoms again, without strain. Each method has its own lattice and elastic constants, and its cutoff's middle is 390 eV in HSE06, 450 eV in DD-r²SCAN and 450 eV in r²SCAN. DD-r²SCAN is a dielectric-dependent global hybrid on r²SCAN, whose 8.0% of exact exchange is the inverse of r²SCAN's optical permittivity. Each relaxed cell was searched for lower electronic states, with an open shell's net spin held. A strained one starts from the unstrained structure and magnetic order, so another form may come lower under strain. Dipoles come from the stress less the perfect supercell's, averaged over the defect's own symmetry.", "known_error": "Against measurements, and as a share of their mean size, HSE06 missed the volumes of 12 dopants in Si, Ge, GaAs and diamond by 20% on average, the pressure shifts of 16 levels in Si, Ge, GaAs and InP by 19%, and the traceless dipoles of 6 defects in Si and diamond by 26%, with every clear sign right. Most of those levels' shifts are largely the band's own. No other host was checked, and so no oxide or nitride.", "definitions": "Strain and stress are positive in tension. The conventional cell's a lies along x and its b in the plane of x and y, and tensors are listed as xx, yy, zz, yz, xz and xy. The elastic dipole is minus the formation energy's slope in the strain, with the atoms' chemical potentials fixed. The relaxation volume is that energy's slope in the pressure, where 1 Å³ is 6.24 meV/GPa. It's the crystal's change of volume at a fixed number of sites. An atom's listed neighbours are only its nearest, and may leave out bonds that are over about a tenth longer. So these volumes and the series leave out the new site that a vacancy's atom may take elsewhere, which its formation volume and enthalpy would include. This ordered cell's [1 0 0] is zinc blende's [1 1 0]. Under biaxial strain the crystal is a film on the named plane with a free face, and under uniaxial stress a bar along the named direction with free sides, both by linear elasticity. Slopes are for the printed orientation under each equivalent plane or direction. The series takes at each sign the one that lowers the energy most, as if the defect could turn. The values hold only for the printed form and its copies under the host's symmetry. Any form on an unlike site or along an unlike bond wasn't strained, though it can lie close in energy and have slopes of the other sign.", "notes": ["By the search it can also take the charge -2 and -1, at which it wasn't strained.", "At a biaxial strain of +2% in HSE06, the charge 0 may have changed its form, as an atom moved 0.33 Å and its spin moved."], "host_crystal": {"space_group": "P-4m2", "a_b_c_Å": {"HSE06": [4.16, 4.16, 5.926], "DD-r²SCAN": [4.144, 4.144, 5.91], "r²SCAN": [4.153, 4.153, 5.922]}, "volume_per_atom_Å3": {"HSE06": 25.64, "DD-r²SCAN": 25.38, "r²SCAN": 25.54}, "bulk_modulus_GPa": {"HSE06": 64, "DD-r²SCAN": 66, "r²SCAN": 64}, "elastic_constants_in_HSE06_GPa": {"C11": 119, "C12": 24, "C13": 47, "C33": 100, "C44": 47, "C66": 25}, "band_gap_eV": {"HSE06": 0.61, "DD-r²SCAN": 0.67, "r²SCAN": 0.3}, "gap_under_pressure_meV_per_GPa": {"HSE06": 103.9, "DD-r²SCAN": 99.5, "r²SCAN": 96.0}}, "states": [{"charge": 0, "net_spin_μB": 2, "structure_in_HSE06": {"point_group_within_0.04_Å": "1", "in_words": "One Si has 4 As at 2.38 to 2.42 Å, and lies on a site of Ga, which in the perfect crystal has 4 neighbours at a mean 2.49 Å. A site of In, which in the perfect crystal has 4 neighbours at a mean 2.62 Å, is empty, with 3 As at 2.29 to 2.33 Å and 1 As at 2.54 Å from its middle. The host's other largest moves are As by 0.38 Å, As by 0.37 Å and As by 0.36 Å. The largest moments, in μB, are 0.54 on As, 0.28 on As and 0.28 on As.", "nearest_atoms_Å": ["Si 1.00 1.05 1.48", "As 0.70 -1.06 -3.02", "As -2.73 -1.06 -3.00", "As -0.88 0.68 0.07", "As 1.08 -0.95 2.85", "As 1.08 3.04 2.84", "As 3.03 1.02 0.16", "As -1.01 -3.02 0.11"]}, "Bader_charges_and_volumes_in_HSE06": "Si +1.10 e and 15.6 Å³; the perfect host's As -0.83 e and 31.3 Å³; the perfect host's Ga +0.83 e and 17.1 Å³; the perfect host's In +0.84 e and 22.9 Å³", "elastic_dipole_eV": {"HSE06": [-14.7, -11.8, -5.8, 1.7, 0.8, 0.4], "DD-r²SCAN": [-14.8, -12.3, -5.9, 1.7, 0.7, 0.4], "r²SCAN": [-14.6, -12.9, -6.2, 1.6, 0.8, 0.3]}, "relaxation_volume_Å3": {"HSE06": -27.3, "DD-r²SCAN": -27.0, "r²SCAN": -28.5}, "slopes_of_the_formation_energy": {"meV_per_%_of_biaxial_strain": {"(0 0 1)": {"HSE06": 211, "DD-r²SCAN": 214, "r²SCAN": 215}}, "meV_per_%_of_strain_under_uniaxial_stress": {"[1 0 0]": {"HSE06": 118, "DD-r²SCAN": 118, "r²SCAN": 115}, "[0 1 0]": {"HSE06": 88, "DD-r²SCAN": 92, "r²SCAN": 97}}}}], "agreement_of_the_methods": "Each of the defect's volumes and slopes has 3 methods. Of the 4 that aren't close to zero, they agree on every sign, and their range is a median 4% of the largest size.", "series_in_HSE06": {"hydrostatic_pressure": {"volume_change_%": [-1.5, 0.0, 1.5], "pressure_GPa": [1.0, 0.0, -0.92], "band_gap_eV": [0.708, 0.608, 0.509], "charge_0": {"change_in_formation_energy_meV": [-176, 0, 151], "mean_distance_from_Si_to_its_4_nearest_As_Å": [2.399, 2.409, 2.42], "mean_distance_from_an_empty_site_of_In_to_its_neighbours_Å": [2.313, 2.364, 2.415]}}, "biaxial_strain_on_(0 0 1)": {"strain_%": [-2.0, -1.0, 0.0, 1.0, 2.0], "stress_GPa": [-2.12, -1.02, 0.0, 0.96, 1.85], "volume_change_per_unit_strain": 1.05, "band_gap_eV": [0.675, 0.645, 0.608, 0.566, 0.484], "charge_0": {"change_in_formation_energy_meV": [-509, -232, 0, 188, 324], "mean_distance_from_Si_to_its_4_nearest_As_Å": [2.393, 2.401, 2.409, 2.418, 2.427], "mean_distance_from_an_empty_site_of_In_to_its_neighbours_Å": [2.29, 2.328, 2.364, 2.413, 2.462]}}, "uniaxial_stress_along_[1 0 0]_unless_another_is_named": {"strain_%": [-1.0, 0.0, 1.0], "stress_GPa": [-0.99, 0.0, 0.95], "volume_change_per_unit_strain": 0.52, "band_gap_eV": [0.587, 0.608, 0.552], "charge_0": {"direction": ["[1 0 0]", null, "[0 1 0]"], "change_in_formation_energy_meV": [-125, 0, 79], "mean_distance_from_Si_to_its_4_nearest_As_Å": [2.405, 2.409, 2.413], "mean_distance_from_an_empty_site_of_In_to_its_neighbours_Å": [2.353, 2.364, 2.383]}}}, "run_times": ["r²SCAN relaxation and search for lower states of the perfect supercell, in the DFT code (256 atoms): 312 s on 32 vCPUs (AMD EPYC).", "r²SCAN relaxation, in the DFT code, 2 runs (255 atoms): 333 to 450 s each on 32 vCPUs (AMD EPYC).", "HSE06 relaxation and search for lower states of the perfect supercell, in the DFT code (256 atoms): 104 s on one H200.", "HSE06 relaxation and search for lower states, in the DFT code (255 atoms): 138 s on one H200.", "HSE06 relaxations and searches for lower states under strain of the perfect supercell, in the DFT code, 4 runs (256 atoms): 194 to 353 s each on one H200.", "HSE06 relaxations and searches for lower states under strain, in the DFT code (255 atoms): 851 s on one H200.", "DD-r²SCAN relaxation and search for lower states of the perfect supercell, in the DFT code (256 atoms): 133 s on one H200.", "DD-r²SCAN relaxation and search for lower states, in the DFT code (255 atoms): 183 s on one H200.", "r²SCAN relaxation and search for lower states, in the DFT code (255 atoms): 922 s on 32 vCPUs (Intel Xeon)."]}